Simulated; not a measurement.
{"property": "wetting of a surface by a metal: the energies of its first pseudomorphic layers", "metal": "V", "substrate": "Au(111)", "series": ["Whole layers on Au(111), by the metal", "Whole layers of V, by the substrate"], "slab": "The slab was cut from the bulk crystal, and its lowest 2 atoms are held. Its cell has 8 atoms.", "method": "Plane-wave PAW DFT, with a dipole correction, a 17×17 k-mesh and 0.15 eV of Gaussian smearing, from which the energies are extrapolated to none. r²SCAN+rVV10 (cutoff 450 eV) chose the structures. PBEsol (420 eV), rev-vdW-DF2 (420 eV) and RPBE (420 eV) relaxed those again wherever they give a value, with no wider search. Each of these has its own lattice constant. In the DFT code each final energy had a search for lower electronic states with collinear spins, which doesn't try every magnetic order. There is no spin–orbit, zero-point or thermal term, and no vibrations were calculated. The free atom is in each method's lowest state, which needn't be the real atom's.", "search": "Each layer has one atom in the face's smallest cell. It was relaxed from each deep hollow of the best stack so far. Each method then relaxed the best again from a shifted start with no symmetry, while the other places may be saddles. The buried layer began as the first, with its atom and the substrate's top one swapped. The face's smallest cell allows nothing with a longer period, such as a slightly denser or looser layer, a dislocation, a ripple, or an alloy or antiferromagnetic order within a layer, any of which could lie lower. The clean face is unreconstructed too, which favours wetting where the real one reconstructs.", "definitions": "A layer's energy is the best stack's with it less the best without it, for each atom, over the unstrained bulk metal. If the first is negative, a whole layer is lower than large islands on this bare surface, so the metal wets it in equilibrium. If it's positive, this pseudomorphic layer alone doesn't wet.", "known_errors": "This method missed our own mark against measurements. In r²SCAN+rVV10 the first layer's sign gave the observed growth in 29 of 35 pairs, and wrongly said 'wets' in 1 and 'does not wet' in 5, while guessing that metals alone are wetted gets 29. Most of the latter misses are cobalt's. Real growth needn't be in equilibrium, and no nitride or carbide was among those pairs. On twelve of their own faces, metals' layers, which should be zero, were within 0.04 eV of it (about 1% of their cohesive energies). The smallest cell can hold a layer that isn't stable. Growing a stack layer by layer can miss a lower one. ", "doubts": ["Some of these results are doubtful; see the notes after them."], "layers'_energies_over_the_bulk_metal_eV": {"layer 1": {"r²SCAN+rVV10": 0.99, "PBEsol": 1.25, "rev-vdW-DF2": 1.23, "RPBE": 1.2}, "layer 2": {"r²SCAN+rVV10": -0.27, "PBEsol": -0.35, "rev-vdW-DF2": -0.34, "RPBE": -0.28}, "layer 3": {"r²SCAN+rVV10": 0.24, "PBEsol": 0.24, "rev-vdW-DF2": 0.26, "RPBE": 0.26}}, "agreement_on_the_sign": {"layer 1": "all 4 methods agree", "layer 2": "all 4 methods agree", "layer 3": "all 4 methods agree"}, "first_layer's_change_of_the_surface_energy_J_per_m2": {"r²SCAN+rVV10": 2.18, "PBEsol": 2.77, "rev-vdW-DF2": 2.66, "RPBE": 2.52}, "first_layer's_binding_against_free_atoms_eV": {"r²SCAN+rVV10": 3.92, "PBEsol": 4.72, "rev-vdW-DF2": 4.34, "RPBE": 3.63}, "first_layer_buried_under_the_substrate's_top_layer_over_lying_on_it_eV": {"r²SCAN+rVV10": -0.75, "PBEsol": -0.95, "rev-vdW-DF2": -0.91, "RPBE": -0.87}, "free_atom's_unpaired_electrons": {"r²SCAN+rVV10": 5.0, "PBEsol": 5.0, "rev-vdW-DF2": 5.0, "RPBE": 5.0}, "bulk_metal_cohesive_energy_eV": {"r²SCAN+rVV10": 4.91, "PBEsol": 5.97, "rev-vdW-DF2": 5.56, "RPBE": 4.83}, "in_r²SCAN+rVV10": {"surface_cell_ang": [[2.9, 0.0], [1.45, 2.511]], "bulk_metal": "bcc, with a = 2.975 Å", "principal_strains_of_the_layers_percent": {"against its own bcc (110)": [19.4, -2.5], "against fcc (111) at the same volume per atom": [9.4, 9.4]}, "clean_slab": {"work_function_eV": 5.26}, "with 1 layer": {"neighbours_beneath_from_the_first_layer_up": ["3 Au at 2.74 Å, and straight above Au at a depth of 6.97 Å"], "top_layer's_other_places_over_this_one_eV": {"3 Au at 2.74 Å, and straight above Au at a depth of 4.60 Å": 0.03}, "bader_charges_from_the_first_layer_up_e": [0.46], "Hirshfeld_moments_from_the_first_layer_up_muB": [2.87], "top_layer's_d_band_centre_within_-10_to_8_eV_of_the_Fermi_level_eV": 0.67, "work_function_eV": 4.63, "atoms_ang": ["Au 1.450 0.837 2.000", "Au 2.900 1.674 4.368", "Au 0.000 -0.001 6.730", "Au 1.450 0.835 9.102", "Au 2.900 1.670 11.474", "Au 0.000 -0.005 13.847", "Au 1.450 0.831 16.228", "Au 2.900 1.667 18.643", "V 4.349 2.504 20.813"]}, "with 2 layers": {"neighbours_beneath_from_the_first_layer_up": ["1 Au at 2.76 Å and 2 Au at 2.77 Å, and straight above Au at a depth of 7.00 Å", "2 V at 2.34 Å"], "bader_charges_from_the_first_layer_up_e": [0.45, -0.02], "Hirshfeld_moments_from_the_first_layer_up_muB": [1.13, -2.0], "top_layer's_d_band_centre_within_-10_to_8_eV_of_the_Fermi_level_eV": 0.98, "work_function_eV": 3.78, "atoms_ang": ["Au 1.450 0.837 2.000", "Au 2.900 1.674 4.368", "Au -0.007 0.001 6.730", "Au 1.435 0.839 9.103", "Au 2.878 1.676 11.474", "Au -0.027 0.003 13.848", "Au 1.420 0.841 16.229", "Au 2.882 1.687 18.646", "V 4.322 2.519 20.848", "V 6.528 3.792 22.683"]}, "with 3 layers": {"neighbours_beneath_from_the_first_layer_up": ["2 Au at 2.72 Å and 1 Au at 2.73 Å, and straight above Au at a depth of 6.95 Å", "2 V at 2.43 Å", "2 V at 2.39 Å, and straight above V at a depth of 3.86 Å"], "bader_charges_from_the_first_layer_up_e": [0.47, 0.06, -0.06], "Hirshfeld_moments_from_the_first_layer_up_muB": [0.72, -0.67, 2.28], "top_layer's_d_band_centre_within_-10_to_8_eV_of_the_Fermi_level_eV": 0.73, "work_function_eV": 3.75, "atoms_ang": ["Au 1.450 0.837 2.000", "Au 2.900 1.674 4.368", "Au 0.000 -0.002 6.730", "Au 1.448 0.833 9.103", "Au 2.897 1.667 11.474", "Au -0.004 -0.009 13.849", "Au 1.447 0.828 16.233", "Au 2.900 1.667 18.646", "V 4.356 2.508 20.797", "V 6.508 3.749 22.752", "V 8.625 4.971 24.656"]}, "with the buried layer": {"top_atoms_ang": ["Au 0.000 -0.011 13.868", "Au 1.450 0.824 16.272", "V 2.900 1.660 18.400", "Au 4.349 2.497 20.548"]}}, "notes_on_the_results": {"doubts": ["The program questioned the state or energy of the free atom in PBEsol (fractionally_occupied_shell) and the free atom in rev-vdW-DF2 (fractionally_occupied_shell)."]}, "run_times": ["r²SCAN+rVV10 relaxation of a bulk metal in the DFT code, 2 runs (1 atoms): 8 to 10 s each on 8 vCPUs (AMD EPYC).", "r²SCAN+rVV10 relaxation of a clean slab (8 atoms): 70 s on 16 vCPUs (AMD EPYC).", "r²SCAN+rVV10 relaxation of whole layers, with the search for lower states, in the DFT code, 8 runs (9 to 11 atoms): 515 to 1,743 s each on 8 vCPUs (AMD EPYC).", "r²SCAN+rVV10 relaxation of whole layers from a shifted start, with no symmetry, in the DFT code, 4 runs (9 to 11 atoms): 117 to 348 s each on 8 vCPUs (AMD EPYC).", "PBEsol relaxation of a bulk metal in the DFT code, 2 runs (1 atoms): 7 to 11 s each on 8 vCPUs (AMD EPYC).", "PBEsol relaxation of a clean slab (8 atoms): 6 s on 16 vCPUs (AMD EPYC).", "PBEsol relaxation of whole layers, with the search for lower states, in the DFT code, 4 runs (9 to 11 atoms): 175 to 454 s each on 8 vCPUs (AMD EPYC).", "PBEsol relaxation of whole layers from a shifted start, with no symmetry, in the DFT code, 4 runs (9 to 11 atoms): 69 to 255 s each on 8 vCPUs (AMD EPYC).", "rev-vdW-DF2 relaxation of a bulk metal in the DFT code, 2 runs (1 atoms): 7 to 11 s each on 8 vCPUs (AMD EPYC).", "rev-vdW-DF2 relaxation of a clean slab (8 atoms): 6 s on 16 vCPUs (AMD EPYC).", "rev-vdW-DF2 relaxation of whole layers, with the search for lower states, in the DFT code, 4 runs (9 to 11 atoms): 159 to 490 s each on 8 vCPUs (AMD EPYC, Intel Xeon).", "rev-vdW-DF2 relaxation of whole layers from a shifted start, with no symmetry, in the DFT code, 4 runs (9 to 11 atoms): 77 to 259 s each on 8 vCPUs (AMD EPYC).", "RPBE relaxation of a bulk metal in the DFT code, 2 runs (1 atoms): 7 to 10 s each on 8 vCPUs (AMD EPYC).", "RPBE relaxation of a clean slab (8 atoms): 7 s on 16 vCPUs (AMD EPYC).", "RPBE relaxation of whole layers, with the search for lower states, in the DFT code, 4 runs (9 to 11 atoms): 113 to 370 s each on 8 vCPUs (AMD EPYC).", "RPBE relaxation of whole layers from a shifted start, with no symmetry, in the DFT code, 4 runs (9 to 11 atoms): 141 to 663 s each on 8 vCPUs (AMD EPYC).", "r²SCAN+rVV10 single point of a clean slab, with the search for lower states, in the DFT code (8 atoms): 63 s on 16 vCPUs (AMD EPYC).", "r²SCAN+rVV10 states of a free atom in the DFT code (1 atoms): 68 s on 8 vCPUs (AMD EPYC).", "PBEsol single point of a clean slab, with the search for lower states, in the DFT code (8 atoms): 35 s on 16 vCPUs (AMD EPYC).", "PBEsol states of a free atom in the DFT code (1 atoms): 22 s on 8 vCPUs (AMD EPYC).", "rev-vdW-DF2 single point of a clean slab, with the search for lower states, in the DFT code (8 atoms): 36 s on 16 vCPUs (AMD EPYC).", "rev-vdW-DF2 states of a free atom in the DFT code (1 atoms): 48 s on 8 vCPUs (AMD EPYC).", "RPBE single point of a clean slab, with the search for lower states, in the DFT code (8 atoms): 32 s on 16 vCPUs (AMD EPYC).", "RPBE states of a free atom in the DFT code (1 atoms): 31 s on 8 vCPUs (AMD EPYC)."]}